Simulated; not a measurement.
{"material": "Fd-3m C(111) on Fm-3m Cs₂TeCl₆(111)", "family": "junctions of semiconductors and insulators", "design": {"substrate": "Cs2TeCl6", "film": "C", "fit": 1}, "method": "One abrupt interface between two stoichiometric slabs in vacuum, at 0 K, with the film strained to the substrate. Indices are on the axes of each space group's standard setting. Each crystal was relaxed beforehand in r²SCAN+rVV10 in VASP. The learned potential PET-MAD ranked its faces and endings, and with D3 chose the arrangement, and but for magnetic metals and some other magnets set the film's thinning and inner displacements and each slab's far face, which DFT holds as they are. r²SCAN+rVV10 in our DFT code (PAW, 480 eV, dipole correction) relaxed up to 6 Å on each side of the interface, and the same atoms of each slab alone, for up to three pairs of endings. The values are those of the pair with the highest work of separation less the cost of its two cuts, which is the potential's less what the bare slabs gain in DFT. That pair's bare substrate is then looked up in a table, made once beforehand, of the slabs that this library's calculations relaxed for the same cut of that face. The lowest in the same cell and on the same k-mesh is taken, unless one on another mesh, or in a smaller cell that tiles this one, is clearly lower. Any with more paired anions is passed over. Here that gives none that is over 0.05 J/m² lower than the search's own. The bare film is the search's own, and may not be its lowest. The film is then joined to the relaxed bare substrate again, as it is wherever under 0.5 J/m² of work is left, or under 1.1 where only the bare slab has rebuilt diamond's (111) face. On that build the new cell ends 1.87 J/m² below the first, so it's reported, and its positions from the learned potential are that placing's. The single points of both bare slabs are then that build's too, as are the bulk runs that line the slabs up. HSE06's edges are from an earlier build, and keep the places that they have there against the middle of r²SCAN+rVV10's gap. Band edges are those of the unstrained bulk crystals in HSE06, plus any spin–orbit shift, lined up by the atoms' potentials in each slab's middle, and followed to the interface along any field there. The spin–orbit shifts of Cs₂TeCl₆ are from r²SCAN in VASP.", "check_against_measurements": {"summary": "The valence offsets were compared with published measurements on 103 pairs, whatever face was measured, and the conduction offsets on 40, many of them derived from measured gaps. They were 0.91 and 0.93 eV off (root mean square). Half of the valence offsets were within 0.38 eV, but 19 missed by over 1 eV, and the worst by 3.9 eV. Sorted afterwards, those with a face that is said to be made neutral by a partly filled plane, or with a warning of a field, did no better than predicting no change, and those with a gap of over 6 eV were about 1.2 eV off. The work and the dipole are unchecked. About a fifth of the library was added after this comparison: most of its magnets, ordered alloys and semimetals, every crystal of over 24 atoms, and those with Pr, Nd or a noble gas.", "properties": {"valence offset": {"bar": "missed, with a mean error in a change of 0.92 eV, against a bar of 0.35 and 1.76 for predicting no change", "least_change_taken_as_resolved": "0.95 eV"}, "conduction offset": {"bar": "missed, with a mean error in a change of 0.70 eV, against a bar of 0.35 and 1.42 for predicting no change", "least_change_taken_as_resolved": "0.95 eV"}}}, "known_limit": "Our DFT code often warns that a k-mesh, which is shifted off Γ, lacks the crystal's symmetry. For 107 bulk crystals with that warning, the HSE06 gaps were within 0.1 eV of VASP's. Its effect on the slabs is untested.", "warnings": ["Nothing tests how far the two crystals would react in time, or whether this interface could be grown. Other faces, endings or oxygen contents can give very different values."], "caution": "Some of these results are doubtful; see the notes after them.", "substrate": {"formula": "Cs2TeCl6", "space_group": "Fm-3m", "lattice_lengths_A": [10.383, 10.383, 10.383], "face": "(111)", "cells_in_the_ending": 1, "outer_planes_before_relaxing": "CsCl₃, Te at 1.5 Å, CsCl₃ at 3.0 Å", "on_the_relaxed_bare_face": "each element's outermost atom lies at a depth of 0.0 Å for Cl, 0.1 Å for Cs and 1.4 Å for Te", "hse06_gap_eV": 3.19, "r2scan_rvv10_gap_without_spin_orbit_coupling_eV": 2.78, "spin_orbit_coupling_included": true, "bare_ionisation_energy_eV": 6.43, "bare_electron_affinity_eV": 3.24}, "film": {"formula": "C", "space_group": "Fd-3m", "lattice_lengths_A": [3.559, 3.559, 3.559], "face": "(111)", "cells_in_the_ending": 1, "outer_planes_before_relaxing": "C, C at 0.5 Å, C at 2.1 Å, C at 2.6 Å", "note": "The lattice lengths are the unstrained crystal's, and the bare levels the strained film's.", "hse06_gap_eV": 5.3, "r2scan_rvv10_gap_without_spin_orbit_coupling_eV": 4.33, "spin_orbit_coupling_included": false, "bare_ionisation_energy_eV": null, "bare_electron_affinity_eV": null}, "fit": "9 cells of C(111) on 1 of Cs₂TeCl₆(111), with [1-10] along [10-1], in 46.7 Å² and 171 atoms; the film is strained by −2.8% and −2.8% in the plane and +0.3% along its normal", "values": {"valence_offset_eV": null, "conduction_offset_eV": null, "work_of_separation_J_per_m2": null, "shortest_distance_across_A": 3.27, "interface_dipole_eV": null, "alignment": null}, "standard_errors": {}, "definitions": {"valence_offset_eV": "The film's valence edge less the substrate's.", "conduction_offset_eV": "The film's conduction edge less the substrate's.", "work_of_separation_J_per_m2": "The energy to part the interface into two relaxed slabs, with the film still strained.", "shortest_distance_across_A": "The shortest distance between an atom of the substrate and one of the film.", "interface_dipole_eV": "How far joining raises the film's levels against the substrate's, from where a common vacuum level puts them."}, "search": ["Cs₂TeCl₆ ends, before relaxing and in one cell of its face, in CsCl₃, Te at 1.5 Å, CsCl₃ at 3.0 Å", "C ends, before relaxing and in one cell of its face, in C, C at 0.5 Å, C at 2.1 Å, C at 2.6 Å", "the far face of C, away from the interface, is capped with hydrogen, which the count of atoms includes"], "other_endings": [], "bonding": "shortest distance across 3.27 Å (C–Cl, the film's atom first); contacts within 1.17 times their covalent radii and 0.7 Å of both atoms' shortest: none", "structure": {"cell_A": [[7.342, 0.0, 0.0], [-3.671, 6.358, 0.0], [0.0, 0.0, 51.84]], "symbols": "Cs Cl Cl Cl Te Cl Cl Cl Cs Cs Cl Cl Cl Te Cl Cl Cl Cs Cs Cl Cl Cl Te Cl Cl Cl Cs Cs Cl Cl Cl Te Cl Cl Cl Cs C C C C C C C C C C C C C C H C C C C C C C C C C C C C C H C C C C C C C C C C C C C C H C C C C C C C C C C C C C C H C C C C C C C C C C C C C C H C C C C C C C C C C C C C C H C C C C C C C C C C C C C C H C C C C C C C C C C C C C C H C C C C C C C C C C C C C C H", "substrate_atoms": 36, "positions_from_the_learned_potential_A": [[0.0, 4.24, 6.7], [5.52, 1.05, 6.63], [3.67, 4.25, 6.62], [1.82, 1.06, 6.63], [0.0, 0.0, 8.06], [-1.87, 5.32, 9.57], [0.0, 2.07, 9.57], [1.87, 5.32, 9.57], [3.68, 2.12, 9.64], [0.0, 0.0, 12.63], [1.87, 3.16, 12.65], [3.67, 0.04, 12.65], [5.47, 3.16, 12.65], [3.67, 2.12, 14.12], [5.47, 1.08, 15.6], [3.67, 4.2, 15.6], [1.87, 1.08, 15.6], [-0.0, 4.24, 15.62], [3.67, 2.12, 18.62], [-1.8, 5.28, 18.65], [0.0, 2.16, 18.65], [1.8, 5.28, 18.65], [-0.0, 4.24, 20.12], [1.8, 3.2, 21.59], [0.0, 6.32, 21.59], [-1.8, 3.2, 21.59], [0.0, 0.0, 21.62], [-0.0, 4.24, 24.6], [5.54, 1.03, 24.66], [3.67, 4.28, 24.66], [1.79, 1.04, 24.66], [3.67, 6.36, 26.17], [-1.85, 5.3, 27.6], [-0.01, 2.1, 27.6], [1.84, 5.3, 27.59], [3.67, 2.12, 27.49], [2.2, 5.65, 44.12], [3.43, 6.35, 43.63], [3.43, 6.35, 42.09], [5.88, 0.7, 41.57], [5.88, 0.7, 40.03], [2.2, 5.65, 39.51], [2.2, 5.65, 37.97], [3.43, 6.35, 37.45], [3.43, 6.35, 35.91], [5.88, 0.7, 35.39], [5.88, 0.69, 33.77], [2.2, 5.63, 33.42], [2.2, 6.34, 30.82], [-0.24, 0.67, 30.97], [2.2, 5.65, 45.22], [-2.69, 5.65, 44.12], [-1.47, 6.35, 43.63], [-1.47, 6.35, 42.09], [0.98, 0.7, 41.57], [0.98, 0.7, 40.03], [-2.69, 5.65, 39.51], [-2.69, 5.65, 37.97], [-1.47, 6.35, 37.45], [-1.47, 6.35, 35.91], [0.98, 0.7, 35.39], [0.98, 0.69, 33.77], [-2.69, 5.63, 33.42], [-2.69, 6.34, 30.82], [2.2, 0.67, 30.97], [-2.69, 5.65, 45.22], [-0.24, 5.65, 44.12], [0.98, 6.35, 43.63], [0.98, 6.35, 42.09], [3.43, 0.7, 41.57], [3.43, 0.7, 40.03], [-0.24, 5.65, 39.51], [-0.24, 5.65, 37.97], [0.98, 6.35, 37.45], [0.98, 6.35, 35.91], [3.43, 0.7, 35.39], [3.42, 0.69, 33.77], [-0.24, 5.63, 33.42], [-0.25, 6.34, 30.82], [4.65, 0.67, 30.97], [-0.24, 5.65, 45.22], [3.43, 3.53, 44.12], [4.65, 4.23, 43.63], [4.65, 4.23, 42.09], [3.43, 4.94, 41.57], [3.43, 4.94, 40.03], [3.43, 3.53, 39.51], [3.43, 3.53, 37.97], [4.65, 4.23, 37.45], [4.65, 4.23, 35.91], [3.43, 4.94, 35.39], [3.43, 4.91, 33.7], [3.43, 3.45, 33.32], [3.43, 4.16, 30.95], [-2.69, 4.85, 30.81], [3.43, 3.53, 45.22], [-1.47, 3.53, 44.12], [-0.24, 4.23, 43.63], [-0.24, 4.23, 42.09], [-1.47, 4.94, 41.57], [-1.47, 4.94, 40.03], [-1.47, 3.53, 39.51], [-1.47, 3.53, 37.97], [-0.24, 4.23, 37.45], [-0.24, 4.23, 35.91], [-1.47, 4.94, 35.39], [-1.47, 4.92, 33.7], [-1.47, 3.44, 33.32], [-1.47, 4.16, 30.95], [-0.24, 4.85, 30.81], [-1.47, 3.53, 45.22], [0.98, 3.53, 44.12], [2.2, 4.23, 43.63], [2.2, 4.23, 42.09], [0.98, 4.94, 41.57], [0.98, 4.94, 40.03], [0.98, 3.53, 39.51], [0.98, 3.53, 37.97], [2.2, 4.23, 37.45], [2.2, 4.23, 35.91], [0.98, 4.94, 35.39], [0.98, 4.91, 33.7], [0.98, 3.44, 33.32], [0.98, 4.16, 30.95], [2.2, 4.85, 30.81], [0.98, 3.53, 45.22], [4.65, 1.41, 44.12], [5.87, 2.11, 43.63], [5.87, 2.11, 42.09], [4.65, 2.82, 41.57], [4.65, 2.82, 40.03], [4.65, 1.41, 39.51], [4.65, 1.41, 37.97], [5.88, 2.11, 37.45], [5.88, 2.11, 35.91], [4.65, 2.82, 35.39], [4.65, 2.81, 33.9], [4.65, 1.44, 33.32], [4.65, 1.95, 31.79], [-1.47, 2.88, 31.79], [4.65, 1.41, 45.22], [-0.24, 1.41, 44.12], [0.98, 2.11, 43.63], [0.98, 2.11, 42.09], [-0.24, 2.82, 41.57], [-0.24, 2.82, 40.03], [-0.24, 1.41, 39.51], [-0.24, 1.41, 37.97], [0.98, 2.11, 37.45], [0.98, 2.11, 35.91], [-0.24, 2.82, 35.39], [-0.24, 2.81, 33.9], [-0.25, 1.44, 33.31], [-0.25, 1.95, 31.79], [0.98, 2.88, 31.79], [-0.24, 1.41, 45.22], [2.2, 1.41, 44.12], [3.43, 2.11, 43.63], [3.43, 2.11, 42.09], [2.2, 2.82, 41.57], [2.2, 2.82, 40.03], [2.2, 1.41, 39.51], [2.2, 1.41, 37.97], [3.43, 2.11, 37.45], [3.43, 2.11, 35.91], [2.2, 2.82, 35.39], [2.2, 2.81, 33.9], [2.2, 1.44, 33.32], [2.2, 1.95, 31.79], [3.43, 2.88, 31.79], [2.2, 1.41, 45.22]], "relaxed_positions_A": [[0.0, 4.24, 6.7], [5.52, 1.05, 6.63], [3.67, 4.25, 6.62], [1.82, 1.06, 6.63], [0.0, 0.0, 8.06], [-1.87, 5.32, 9.57], [0.0, 2.07, 9.57], [1.87, 5.32, 9.57], [3.68, 2.12, 9.64], [0.0, 0.0, 12.63], [1.87, 3.16, 12.65], [3.67, 0.04, 12.65], [5.47, 3.16, 12.65], [3.67, 2.12, 14.12], [5.47, 1.08, 15.6], [3.67, 4.2, 15.6], [1.87, 1.08, 15.6], [0.0, 4.24, 15.62], [3.67, 2.12, 18.62], [-1.8, 5.28, 18.65], [0.0, 2.16, 18.65], [1.8, 5.28, 18.65], [0.0, 4.24, 20.12], [1.8, 3.2, 21.59], [0.0, 6.32, 21.59], [-1.8, 3.2, 21.59], [0.0, 0.0, 21.62], [-0.0, 4.3, 24.63], [5.54, 1.15, 24.7], [3.67, 4.39, 24.67], [1.8, 1.15, 24.7], [3.67, 6.45, 26.18], [-1.84, 5.35, 27.56], [-0.01, 2.15, 27.73], [1.83, 5.35, 27.56], [3.66, 2.2, 27.64], [2.2, 5.6, 44.06], [3.43, 6.31, 43.57], [3.43, 6.31, 42.02], [5.88, 0.66, 41.51], [5.88, 0.66, 39.97], [2.21, 5.6, 39.45], [2.21, 5.6, 37.91], [3.43, 6.31, 37.39], [3.43, 6.31, 35.84], [5.88, 0.66, 35.33], [5.88, 0.65, 33.71], [2.21, 5.58, 33.35], [2.21, 6.29, 30.77], [-0.24, 0.62, 30.93], [2.21, 5.6, 45.16], [-2.69, 5.6, 44.06], [-1.47, 6.31, 43.57], [-1.47, 6.31, 42.02], [0.98, 0.66, 41.51], [0.98, 0.66, 39.97], [-2.69, 5.6, 39.45], [-2.69, 5.6, 37.91], [-1.47, 6.31, 37.39], [-1.47, 6.31, 35.84], [0.98, 0.66, 35.33], [0.98, 0.65, 33.71], [-2.69, 5.58, 33.35], [-2.69, 6.29, 30.77], [2.2, 0.63, 30.9], [-2.69, 5.6, 45.16], [-0.24, 5.6, 44.06], [0.98, 6.31, 43.57], [0.98, 6.31, 42.02], [3.43, 0.66, 41.51], [3.43, 0.66, 39.97], [-0.24, 5.6, 39.45], [-0.24, 5.6, 37.91], [0.98, 6.31, 37.39], [0.98, 6.31, 35.84], [3.43, 0.66, 35.33], [3.43, 0.65, 33.71], [-0.24, 5.58, 33.36], [-0.24, 6.29, 30.75], [4.65, 0.63, 30.9], [-0.24, 5.6, 45.16], [3.43, 3.48, 44.06], [4.65, 4.19, 43.57], [4.65, 4.19, 42.02], [3.43, 4.9, 41.51], [3.43, 4.9, 39.97], [3.43, 3.48, 39.45], [3.43, 3.48, 37.91], [4.65, 4.19, 37.39], [4.65, 4.19, 35.84], [3.43, 4.9, 35.33], [3.43, 4.87, 33.64], [3.43, 3.4, 33.26], [3.43, 4.1, 30.89], [-2.69, 4.8, 30.76], [3.43, 3.48, 45.16], [-1.47, 3.48, 44.06], [-0.24, 4.19, 43.57], [-0.24, 4.19, 42.02], [-1.47, 4.9, 41.51], [-1.47, 4.9, 39.97], [-1.47, 3.48, 39.45], [-1.47, 3.48, 37.91], [-0.24, 4.19, 37.39], [-0.24, 4.19, 35.84], [-1.47, 4.9, 35.33], [-1.46, 4.87, 33.64], [-1.47, 3.4, 33.26], [-1.46, 4.11, 30.89], [-0.24, 4.8, 30.74], [-1.47, 3.48, 45.16], [0.98, 3.48, 44.06], [2.2, 4.19, 43.57], [2.2, 4.19, 42.02], [0.98, 4.9, 41.51], [0.98, 4.9, 39.97], [0.98, 3.48, 39.45], [0.98, 3.48, 37.91], [2.21, 4.19, 37.39], [2.21, 4.19, 35.84], [0.98, 4.9, 35.33], [0.98, 4.87, 33.64], [0.98, 3.4, 33.26], [0.98, 4.11, 30.9], [2.21, 4.8, 30.76], [0.98, 3.48, 45.16], [4.65, 1.36, 44.06], [5.88, 2.07, 43.57], [5.88, 2.07, 42.02], [4.65, 2.78, 41.51], [4.65, 2.78, 39.97], [4.65, 1.36, 39.45], [4.65, 1.36, 37.91], [5.88, 2.07, 37.39], [5.88, 2.07, 35.84], [4.65, 2.78, 35.33], [4.65, 2.76, 33.84], [4.66, 1.4, 33.25], [4.65, 1.91, 31.73], [-1.46, 2.83, 31.73], [4.65, 1.37, 45.16], [-0.24, 1.36, 44.06], [0.98, 2.07, 43.57], [0.98, 2.07, 42.02], [-0.24, 2.78, 41.51], [-0.24, 2.78, 39.97], [-0.24, 1.36, 39.45], [-0.24, 1.36, 37.91], [0.98, 2.07, 37.39], [0.98, 2.07, 35.84], [-0.24, 2.78, 35.33], [-0.24, 2.77, 33.84], [-0.24, 1.4, 33.26], [-0.24, 1.91, 31.73], [0.98, 2.83, 31.73], [-0.24, 1.37, 45.16], [2.2, 1.36, 44.06], [3.43, 2.07, 43.57], [3.43, 2.07, 42.02], [2.21, 2.78, 41.51], [2.21, 2.78, 39.97], [2.21, 1.36, 39.45], [2.21, 1.36, 37.91], [3.43, 2.07, 37.39], [3.43, 2.07, 35.84], [2.21, 2.78, 35.33], [2.21, 2.77, 33.84], [2.21, 1.4, 33.25], [2.2, 1.91, 31.72], [3.43, 2.83, 31.73], [2.21, 1.37, 45.16]], "largest_force_eV_per_A": 0.119}, "notes_on_the_results": {"warnings": ["The slab of C carries a field. The values are less sure for that.", "Alone, the slab of C has states deep in its gap, as a face that isn't fully reconstructed does. Its bare levels, the dipole and the work may therefore be far from a real surface's, and so may the line-up where the crystals hardly bond.", "The joined cell has next to no gap in r²SCAN, so the offsets depend on how the states there are filled.", "The comparison with measurements had each search's own bare slabs and joined cell, so it doesn't test a work that is found this way."], "why_null": "Values of bare_ionisation_energy_eV, bare_electron_affinity_eV, valence_offset_eV, conduction_offset_eV, work_of_separation_J_per_m2, interface_dipole_eV and alignment that aren't known to be sound are left out."}, "run_times": ["structure search with the learned potential PET-MAD and D3 (171 atoms): 665 s on 16 vCPUs (AMD EPYC).", "r²SCAN+rVV10 potentials and edges of a bulk crystal in our DFT code, 2 runs (2 to 9 atoms): 7 s each on 16 vCPUs (AMD EPYC).", "HSE06 band edges of a bulk crystal in our DFT code, 2 runs (2 to 9 atoms): 4 to 10 s each on 16 vCPUs (AMD EPYC).", "r²SCAN+rVV10 relaxation of a slab in our DFT code, 5 runs (36 to 171 atoms): 51 to 2,094 s each on 16 vCPUs (AMD EPYC, Intel Xeon).", "r²SCAN+rVV10 single point of a slab in our DFT code, 3 runs (36 to 171 atoms): 43 to 170 s each on 16 vCPUs (Intel Xeon).", "r²SCAN+rVV10 single point of a slab in our DFT code, 2 runs (171 atoms): 106 to 195 s each on 16 vCPUs (Intel Xeon).", "r²SCAN+rVV10 single point of a slab in our DFT code, 2 runs (36 to 135 atoms): 28 to 61 s each on 8 vCPUs (AMD EPYC).", "potentials and band edges of a bulk crystal in our DFT code, in r²SCAN+rVV10, 2 runs (2 to 9 atoms): 6 to 11 s each on 16 vCPUs (AMD EPYC, Intel Xeon).", "search of a film's placings with the learned potential PET-MAD and D3 (171 atoms): 70 s on 16 vCPUs (AMD EPYC).", "r²SCAN+rVV10 relaxation of a slab in our DFT code (171 atoms): 370 s on 32 vCPUs (Intel Xeon).", "HSE06 band edges of Cs₂TeCl₆, at listed points and over the zone, in our DFT code (9 atoms): 17 s on 16 vCPUs (AMD EPYC).", "HSE06 band edges of C, at listed points and over the zone, in our DFT code (2 atoms): 6 s on 16 vCPUs (AMD EPYC)."]}